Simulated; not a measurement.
{"formula": "Cs2Y7CBr18", "space_group": "R-3", "property": "magnetic ground state among collinear orders", "method": {"name": "r²SCAN+rVV10", "program": "dft", "known_error": "On oxides and halides that come out as metals without a U in our tests, it told rightly whether a magnet has a net moment or is an antiferromagnet in 25 of 44, and gave moments to 32 of 38 that have no magnetic order. Its competing phases and elements may have used any of our builds. Put on one zero, their energies agreed within 0.13 meV per atom in nine of ten, but about one magnetic run in fifty ended in another state."}, "notes": ["The moments are spins alone, and a site's is that within a sphere whose radius is about 0.4 of its atom's shortest bond.", "A label such as Y2 counts that element's sites, in the structure's order.", "The polarisation is averaged over about 0.1 eV.", "Without a U, r²SCAN+rVV10 can turn an insulating oxide or halide with moments into a metal.", "r²SCAN+rVV10 can give a metal moments that are too large, or that the real one lacks, and can choose the wrong order."], "caution": "Some of these results are doubtful; see the notes after them.", "values": {"magnetic_order": "ferromagnetic", "kind_of_order_is_decided_in_this_method": false, "net_moment_μB_per_formula_unit": 1.0, "magnetisation_T": 0.013, "site_moments_μB": {"Y2": 0.06, "C": -0.06}, "spin_polarisation_at_fermi_level_percent": 100, "whole_band_gap_of_the_insulating_spin_eV": 2.82, "list_of_orders": [{"order": "parallel spins", "energy_meV_per_magnetic_atom": 0}, {"order": "no moments", "energy_meV_per_magnetic_atom": 9.8}]}, "structure": {"cell": {"a": 10.32, "c": 28.584}, "sites": [["Cs", "6c", 0, 0, 0.2785], ["Y", "3a", 0, 0, 0], ["Y", "18f", 0.0516, 0.2274, 0.5515], ["C", "3b", 0, 0, 0.5], ["Br", "18f", 0.0424, 0.2321, 0.1688], ["Br", "18f", 0.0496, 0.2432, 0.944], ["Br", "18f", 0.053, 0.2397, 0.3868]], "relaxed_in": "r²SCAN+rVV10", "starting_structure": "a guess, made by putting other elements into another crystal's structure, and relaxing or resizing it with learned potentials"}, "ground_state": {"method": "r²SCAN+rVV10", "program": "dft", "energy_above_hull_meV_per_atom": 5}, "notes_on_the_results": {"notes": ["By their coarse meshes of k-points, the list's energies can be several meV off.", "The magnetic order is undecided, since a rougher run with opposed spins, which are slight within the atomic spheres, ended near or below parallel spins and wasn't followed up. The values are for the lowest of the other states.", "No state is clearly lower than this one, of those found from seven collinear starts. The list's distances and energies, per magnetic atom, are from rougher runs with fewer k-points, on the structure relaxed from parallel spins. With the full k-points, and relaxed only where that promised a gain, the best other state lies 9.8 meV per magnetic atom higher. One rougher run, whose opposed spins are slight within the atomic spheres, ended 0.6 meV per magnetic atom above parallel spins, and isn't counted among the other states. So parallel spins may lead by less or not at all. The atoms that count as magnetic here are 6/7 of the Y.", "The ground state's Fermi level lies less than 0.1 eV above a gap of about 2.5 eV, with 1 electron between them for every 28 atoms. A functional without exact exchange, or a high symmetry, can spread out a carrier that the real crystal traps. It is a half-metal, with its gap in the minority spin."]}}